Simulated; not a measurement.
{"material": "P-3m1 HfS₂(0001) on F-43m CdSe(110)", "family": "junctions of semiconductors and insulators", "design": {"substrate": "CdSe F-43m", "film": "HfS2", "fit": 1}, "method": "One abrupt interface between two stoichiometric slabs in vacuum, at 0 K, with the film strained to the substrate. Indices are on the axes of each space group's standard setting. Each crystal was relaxed beforehand in r²SCAN+rVV10 in VASP. The learned potential PET-MAD ranked its faces and endings, and with D3 chose the arrangement, and but for magnetic metals and some other magnets set the film's thinning and inner displacements and each slab's far face, which DFT holds as they are. r²SCAN+rVV10 in our DFT code (PAW, 480 eV, dipole correction) relaxed up to 6 Å on each side of the interface, and the same atoms of each slab alone, for up to three pairs of endings. The values are those of the pair with the highest work of separation less the cost of its two cuts, which is the potential's less what the bare slabs gain in DFT. Band edges are those of the unstrained bulk crystals in HSE06, plus any spin–orbit shift from r²SCAN in VASP, lined up by the atoms' potentials in each slab's middle, and followed to the interface along any field there.", "check_against_measurements": {"summary": "The valence offsets were compared with published measurements on 103 pairs, whatever face was measured, and the conduction offsets on 40, many of them derived from measured gaps. They were 0.91 and 0.93 eV off (root mean square). Half of the valence offsets were within 0.38 eV, but 19 missed by over 1 eV, and the worst by 3.9 eV. Sorted afterwards, those with a face that is said to be made neutral by a partly filled plane, or with a warning of a field, did no better than predicting no change, and those with a gap of over 6 eV were about 1.2 eV off. The work and the dipole are unchecked. About a fifth of the library was added after this comparison: most of its magnets, ordered alloys and semimetals, every crystal of over 24 atoms, and those with Pr, Nd or a noble gas.", "properties": {"valence offset": {"bar": "missed, with a mean error in a change of 0.92 eV, against a bar of 0.35 and 1.76 for predicting no change", "least_change_taken_as_resolved": "0.95 eV"}, "conduction offset": {"bar": "missed, with a mean error in a change of 0.70 eV, against a bar of 0.35 and 1.42 for predicting no change", "least_change_taken_as_resolved": "0.95 eV"}}}, "known_limit": "Our DFT code often warns that a k-mesh, which is shifted off Γ, lacks the crystal's symmetry. For 107 bulk crystals with that warning, the HSE06 gaps were within 0.1 eV of VASP's. Its effect on the slabs is untested.", "warnings": ["Nothing tests how far the two crystals would react in time, or whether this interface could be grown. Other faces, endings or oxygen contents can give very different values."], "substrate": {"formula": "CdSe", "space_group": "F-43m", "lattice_lengths_A": [6.111, 6.111, 6.111], "face": "(110)", "cells_in_the_ending": 1, "outer_planes_before_relaxing": "CdSe, CdSe at 2.2 Å", "on_the_relaxed_bare_face": "each element's outermost atom lies at a depth of 0.0 Å for Se and 0.7 Å for Cd", "hse06_gap_eV": 1.39, "r2scan_rvv10_gap_without_spin_orbit_coupling_eV": 1.01, "spin_orbit_coupling_included": true, "bare_ionisation_energy_eV": 6.18, "bare_electron_affinity_eV": 4.79}, "film": {"formula": "HfS2", "space_group": "P-3m1", "lattice_lengths_A": [3.63, 3.63, 5.885], "face": "(0001)", "cells_in_the_ending": 1, "outer_planes_before_relaxing": "S, Hf at 1.4 Å, S at 2.9 Å", "on_the_relaxed_bare_face": "each element's outermost atom lies at a depth of 0.0 Å for S and 1.5 Å for Hf", "note": "The lattice lengths are the unstrained crystal's, and the bare levels the strained film's.", "hse06_gap_eV": 1.85, "r2scan_rvv10_gap_without_spin_orbit_coupling_eV": 1.33, "spin_orbit_coupling_included": true, "bare_ionisation_energy_eV": 6.66, "bare_electron_affinity_eV": 4.81}, "fit": "10 cells of HfS₂(0001) on 4 of CdSe(110), with [1-100] along [001], in 105.6 Å² and 208 atoms; the film is strained by −2.8% and −4.8% in the plane and +3.6% along its normal", "values": {"valence_offset_eV": -0.48, "conduction_offset_eV": -0.03, "work_of_separation_J_per_m2": 0.22, "shortest_distance_across_A": 3.32, "interface_dipole_eV": -0.01, "alignment": "between types I and II, as the two conduction edges are nearly level"}, "standard_errors": {}, "definitions": {"valence_offset_eV": "The film's valence edge less the substrate's.", "conduction_offset_eV": "The film's conduction edge less the substrate's.", "work_of_separation_J_per_m2": "The energy to part the interface into two relaxed slabs, with the film still strained.", "shortest_distance_across_A": "The shortest distance between an atom of the substrate and one of the film.", "interface_dipole_eV": "How far joining raises the film's levels against the substrate's, from where a common vacuum level puts them."}, "search": ["the learned potential PET-MAD, with D3's dispersion, relaxed 32 placings, and has a work of separation of 0.26 J/m² for this one", "CdSe ends, before relaxing and in one cell of its face, in CdSe, CdSe at 2.2 Å", "HfS₂ ends, before relaxing and in one cell of its face, in S, Hf at 1.4 Å, S at 2.9 Å"], "other_endings": [], "bonding": "shortest distance across 3.32 Å (S–Se, the film's atom first); contacts within 1.17 times their covalent radii and 0.7 Å of both atoms' shortest: none", "structure": {"cell_A": [[0.0, 6.111, 0.0], [-17.284, 0.0, 0.0], [0.0, 0.0, 60.48]], "symbols": "Cd Se Cd Se Cd Se Cd Se Cd Se Cd Se Cd Se Cd Se Cd Se Cd Se Cd Se Cd Se Cd Se Cd Se Cd Se Cd Se Cd Se Cd Se Cd Se Cd Se Cd Se Cd Se Cd Se Cd Se Cd Se Cd Se Cd Se Cd Se Cd Se Cd Se Cd Se Cd Se Cd Se Cd Se Cd Se Cd Se Cd Se Cd Se Cd Se Cd Se Cd Se Cd Se Cd Se Cd Se S Hf S S Hf S S Hf S S Hf S S Hf S S Hf S S Hf S S Hf S S Hf S S Hf S S Hf S S Hf S S Hf S S Hf S S Hf S S Hf S S Hf S S Hf S S Hf S S Hf S S Hf S S Hf S S Hf S S Hf S S Hf S S Hf S S Hf S S Hf S S Hf S S Hf S S Hf S S Hf S S Hf S S Hf S S Hf S S Hf S S Hf S S Hf S S Hf S S Hf S", "substrate_atoms": 88, "positions_from_the_learned_potential_A": [[-12.96, 0.48, 7.98], [-10.8, 1.69, 7.25], [-10.8, 3.07, 9.47], [-12.96, 4.6, 9.64], [-12.96, 0.04, 11.8], [-10.8, 1.57, 11.71], [-10.8, 3.06, 13.9], [-12.96, 4.58, 13.9], [-12.96, 0.0, 16.06], [-10.8, 1.53, 16.06], [-10.8, 3.06, 18.22], [-12.96, 4.58, 18.22], [-12.96, 0.0, 20.38], [-10.8, 1.53, 20.38], [-10.8, 3.06, 22.54], [-12.96, 4.58, 22.54], [-12.96, 0.0, 24.7], [-10.8, 1.54, 24.71], [-10.83, 3.04, 26.92], [-12.98, 4.58, 26.85], [-12.95, 0.36, 28.65], [-10.79, 1.67, 29.13], [-8.64, 0.48, 7.98], [-6.48, 1.69, 7.25], [-6.48, 3.07, 9.47], [-8.64, 4.6, 9.64], [-8.64, 0.04, 11.8], [-6.48, 1.57, 11.71], [-6.48, 3.06, 13.9], [-8.64, 4.58, 13.9], [-8.64, 0.0, 16.06], [-6.48, 1.53, 16.06], [-6.48, 3.06, 18.22], [-8.64, 4.58, 18.22], [-8.64, 0.0, 20.38], [-6.48, 1.53, 20.38], [-6.48, 3.06, 22.54], [-8.64, 4.58, 22.54], [-8.64, 0.02, 24.68], [-6.48, 1.54, 24.71], [-6.48, 3.04, 26.93], [-8.65, 4.56, 26.82], [-8.65, 0.39, 28.55], [-6.5, 1.66, 29.14], [-4.32, 0.48, 7.98], [-2.15, 1.69, 7.25], [-2.16, 3.07, 9.47], [-4.32, 4.6, 9.64], [-4.32, 0.04, 11.8], [-2.16, 1.57, 11.71], [-2.16, 3.06, 13.9], [-4.32, 4.58, 13.9], [-4.32, 0.0, 16.06], [-2.16, 1.53, 16.06], [-2.16, 3.06, 18.22], [-4.32, 4.58, 18.22], [-4.32, 0.0, 20.38], [-2.16, 1.53, 20.38], [-2.16, 3.06, 22.54], [-4.32, 4.58, 22.54], [-4.32, 0.01, 24.69], [-2.16, 1.54, 24.7], [-2.13, 3.03, 26.92], [-4.31, 4.56, 26.82], [-4.35, 0.37, 28.57], [-2.19, 1.65, 29.12], [-17.28, 0.48, 7.98], [-15.12, 1.69, 7.25], [-15.12, 3.07, 9.47], [-17.28, 4.6, 9.64], [-17.28, 0.04, 11.8], [-15.12, 1.57, 11.71], [-15.12, 3.06, 13.9], [0.0, 4.58, 13.9], [0.0, 0.0, 16.06], [-15.12, 1.53, 16.06], [-15.12, 3.06, 18.22], [0.0, 4.58, 18.22], [0.0, 0.0, 20.38], [-15.12, 1.53, 20.38], [-15.12, 3.06, 22.54], [0.0, 4.58, 22.54], [-0.0, 6.11, 24.71], [-15.12, 1.54, 24.7], [-15.14, 3.03, 26.91], [-17.28, 4.59, 26.88], [-0.01, 0.34, 28.72], [-15.12, 1.66, 29.11], [-15.36, 0.91, 53.23], [-13.63, 1.95, 51.73], [-13.63, 6.02, 50.24], [-15.36, 0.94, 47.19], [-13.63, 1.97, 45.69], [-13.63, 6.05, 44.18], [-15.36, 0.94, 41.09], [-13.63, 1.97, 39.59], [-13.63, 6.05, 38.09], [-15.36, 0.98, 35.05], [-13.63, 2.01, 33.57], [-13.61, 6.09, 32.04], [-1.53, 0.91, 53.23], [-17.09, 1.95, 51.73], [-17.09, 6.02, 50.24], [-1.53, 0.94, 47.19], [-17.08, 1.97, 45.69], [-17.08, 6.05, 44.18], [-1.53, 0.94, 41.09], [-17.08, 1.97, 39.59], [-17.08, 6.05, 38.09], [-1.52, 0.98, 35.05], [-17.09, 2.02, 33.55], [-17.1, 6.1, 32.02], [-17.09, 3.97, 53.23], [-15.36, 5.0, 51.73], [-15.36, 2.97, 50.24], [-17.08, 3.99, 47.19], [-15.35, 5.02, 45.69], [-15.36, 3.0, 44.18], [-17.08, 3.99, 41.09], [-15.35, 5.02, 39.59], [-15.36, 3.0, 38.09], [-17.08, 4.05, 35.05], [-15.35, 5.07, 33.54], [-15.35, 3.05, 32.08], [-4.99, 0.91, 53.23], [-3.26, 1.95, 51.73], [-3.26, 6.02, 50.24], [-4.99, 0.94, 47.19], [-3.26, 1.97, 45.69], [-3.26, 6.05, 44.18], [-4.99, 0.94, 41.09], [-3.26, 1.97, 39.59], [-3.26, 6.05, 38.09], [-4.98, 0.98, 35.08], [-3.26, 2.0, 33.58], [-3.28, 6.09, 32.07], [-3.26, 3.97, 53.23], [-1.53, 5.0, 51.73], [-1.53, 2.97, 50.24], [-3.26, 3.99, 47.19], [-1.53, 5.02, 45.69], [-1.53, 3.0, 44.18], [-3.26, 3.99, 41.09], [-1.53, 5.02, 39.59], [-1.53, 3.0, 38.09], [-3.24, 4.03, 35.08], [-1.53, 5.06, 33.56], [-1.54, 3.04, 32.08], [-8.45, 0.91, 53.23], [-6.72, 1.95, 51.73], [-6.72, 6.02, 50.24], [-8.44, 0.94, 47.19], [-6.71, 1.97, 45.69], [-6.71, 6.05, 44.18], [-8.44, 0.94, 41.09], [-6.71, 1.97, 39.59], [-6.71, 6.05, 38.09], [-8.44, 0.98, 35.08], [-6.72, 2.0, 33.58], [-6.72, 6.07, 32.1], [-6.72, 3.97, 53.23], [-4.99, 5.0, 51.73], [-4.99, 2.97, 50.24], [-6.71, 3.99, 47.19], [-4.98, 5.02, 45.69], [-4.98, 3.0, 44.18], [-6.71, 3.99, 41.09], [-4.98, 5.02, 39.59], [-4.98, 3.0, 38.09], [-6.71, 4.02, 35.1], [-4.99, 5.05, 33.6], [-4.99, 3.04, 32.08], [-11.9, 0.91, 53.23], [-10.17, 1.95, 51.73], [-10.17, 6.02, 50.24], [-11.9, 0.94, 47.19], [-10.17, 1.97, 45.69], [-10.17, 6.05, 44.18], [-11.9, 0.94, 41.09], [-10.17, 1.97, 39.59], [-10.17, 6.05, 38.09], [-11.91, 0.98, 35.07], [-10.17, 2.0, 33.59], [-10.16, 6.08, 32.09], [-10.17, 3.97, 53.23], [-8.44, 5.0, 51.73], [-8.44, 2.97, 50.24], [-10.17, 3.99, 47.19], [-8.44, 5.02, 45.69], [-8.44, 3.0, 44.18], [-10.17, 3.99, 41.09], [-8.44, 5.02, 39.59], [-8.44, 3.0, 38.09], [-10.18, 4.02, 35.09], [-8.44, 5.05, 33.61], [-8.44, 3.03, 32.08], [-13.63, 3.97, 53.23], [-11.9, 5.0, 51.73], [-11.9, 2.97, 50.24], [-13.63, 3.99, 47.19], [-11.9, 5.02, 45.69], [-11.9, 3.0, 44.18], [-13.63, 3.99, 41.09], [-11.9, 5.02, 39.59], [-11.9, 3.0, 38.09], [-13.64, 4.04, 35.06], [-11.9, 5.05, 33.58], [-11.9, 3.04, 32.08]], "relaxed_positions_A": [[-12.96, 0.48, 7.98], [-10.8, 1.69, 7.25], [-10.8, 3.07, 9.47], [-12.96, 4.6, 9.64], [-12.96, 0.04, 11.8], [-10.8, 1.57, 11.71], [-10.8, 3.06, 13.9], [-12.96, 4.58, 13.9], [-12.96, 0.0, 16.06], [-10.8, 1.53, 16.06], [-10.8, 3.06, 18.22], [-12.96, 4.58, 18.22], [-12.96, 0.0, 20.38], [-10.8, 1.53, 20.38], [-10.8, 3.06, 22.54], [-12.96, 4.58, 22.54], [-12.96, 0.01, 24.68], [-10.8, 1.54, 24.71], [-10.82, 3.04, 26.92], [-12.97, 4.57, 26.83], [-12.94, 0.38, 28.57], [-10.79, 1.66, 29.14], [-8.64, 0.48, 7.98], [-6.48, 1.69, 7.25], [-6.48, 3.07, 9.47], [-8.64, 4.6, 9.64], [-8.64, 0.04, 11.8], [-6.48, 1.57, 11.71], [-6.48, 3.06, 13.9], [-8.64, 4.58, 13.9], [-8.64, 0.0, 16.06], [-6.48, 1.53, 16.06], [-6.48, 3.06, 18.22], [-8.64, 4.58, 18.22], [-8.64, 0.0, 20.38], [-6.48, 1.53, 20.38], [-6.48, 3.06, 22.54], [-8.64, 4.58, 22.54], [-8.64, 0.02, 24.67], [-6.48, 1.54, 24.71], [-6.48, 3.04, 26.92], [-8.65, 4.56, 26.81], [-8.64, 0.4, 28.51], [-6.49, 1.67, 29.14], [-4.32, 0.48, 7.98], [-2.15, 1.69, 7.25], [-2.16, 3.07, 9.47], [-4.32, 4.6, 9.64], [-4.32, 0.04, 11.8], [-2.16, 1.57, 11.71], [-2.16, 3.06, 13.9], [-4.32, 4.58, 13.9], [-4.32, 0.0, 16.06], [-2.16, 1.53, 16.06], [-2.16, 3.06, 18.22], [-4.32, 4.58, 18.22], [-4.32, 0.0, 20.38], [-2.16, 1.53, 20.38], [-2.16, 3.06, 22.54], [-4.32, 4.58, 22.54], [-4.32, 0.02, 24.67], [-2.16, 1.54, 24.71], [-2.15, 3.03, 26.91], [-4.32, 4.56, 26.81], [-4.35, 0.39, 28.53], [-2.18, 1.65, 29.13], [-17.28, 0.48, 7.98], [-15.12, 1.69, 7.25], [-15.12, 3.07, 9.47], [-17.28, 4.6, 9.64], [-17.28, 0.04, 11.8], [-15.12, 1.57, 11.71], [-15.12, 3.06, 13.9], [0.0, 4.58, 13.9], [0.0, 0.0, 16.06], [-15.12, 1.53, 16.06], [-15.12, 3.06, 18.22], [0.0, 4.58, 18.22], [0.0, 0.0, 20.38], [-15.12, 1.53, 20.38], [-15.12, 3.06, 22.54], [0.0, 4.58, 22.54], [0.0, 6.12, 24.68], [-15.12, 1.54, 24.71], [-15.13, 3.03, 26.91], [-17.28, 4.57, 26.84], [-0.01, 0.38, 28.59], [-15.12, 1.64, 29.12], [-15.36, 0.91, 53.21], [-13.63, 1.94, 51.71], [-13.63, 6.02, 50.21], [-15.36, 0.93, 47.17], [-13.63, 1.96, 45.66], [-13.63, 6.05, 44.16], [-15.36, 0.93, 41.07], [-13.63, 1.96, 39.57], [-13.63, 6.05, 38.07], [-15.35, 0.98, 35.09], [-13.62, 2.02, 33.61], [-13.61, 6.1, 32.09], [-1.53, 0.91, 53.21], [-17.09, 1.94, 51.71], [-17.09, 6.02, 50.21], [-1.53, 0.93, 47.17], [-17.08, 1.96, 45.66], [-17.08, 6.05, 44.16], [-1.53, 0.93, 41.07], [-17.08, 1.96, 39.57], [-17.08, 6.05, 38.07], [-1.51, 0.98, 35.09], [-17.08, 2.03, 33.6], [-17.08, 6.1, 32.07], [-17.09, 3.97, 53.21], [-15.36, 5.0, 51.71], [-15.36, 2.97, 50.21], [-17.08, 3.99, 47.17], [-15.36, 5.02, 45.66], [-15.36, 2.99, 44.16], [-17.08, 3.99, 41.07], [-15.36, 5.02, 39.57], [-15.36, 2.99, 38.07], [-17.07, 4.06, 35.09], [-15.35, 5.07, 33.58], [-15.35, 3.04, 32.11], [-4.99, 0.91, 53.21], [-3.26, 1.94, 51.71], [-3.26, 6.02, 50.21], [-4.99, 0.93, 47.17], [-3.26, 1.96, 45.66], [-3.26, 6.05, 44.16], [-4.99, 0.93, 41.07], [-3.26, 1.96, 39.57], [-3.26, 6.05, 38.07], [-4.97, 0.98, 35.1], [-3.25, 2.02, 33.61], [-3.26, 6.09, 32.1], [-3.26, 3.97, 53.21], [-1.53, 5.0, 51.71], [-1.53, 2.97, 50.21], [-3.26, 3.99, 47.17], [-1.53, 5.02, 45.66], [-1.53, 2.99, 44.16], [-3.26, 3.99, 41.07], [-1.53, 5.02, 39.57], [-1.53, 2.99, 38.07], [-3.24, 4.04, 35.1], [-1.52, 5.07, 33.59], [-1.52, 3.05, 32.11], [-8.45, 0.91, 53.21], [-6.72, 1.94, 51.71], [-6.72, 6.02, 50.21], [-8.44, 0.93, 47.17], [-6.71, 1.96, 45.66], [-6.71, 6.05, 44.16], [-8.44, 0.93, 41.07], [-6.71, 1.96, 39.57], [-6.71, 6.05, 38.07], [-8.43, 0.98, 35.11], [-6.7, 2.0, 33.61], [-6.71, 6.08, 32.12], [-6.72, 3.97, 53.21], [-4.99, 5.0, 51.71], [-4.99, 2.97, 50.21], [-6.71, 3.99, 47.17], [-4.98, 5.02, 45.66], [-4.99, 2.99, 44.16], [-6.71, 3.99, 41.07], [-4.98, 5.02, 39.57], [-4.99, 2.99, 38.07], [-6.7, 4.02, 35.11], [-4.98, 5.06, 33.62], [-4.98, 3.04, 32.11], [-11.9, 0.91, 53.21], [-10.17, 1.94, 51.71], [-10.17, 6.02, 50.21], [-11.9, 0.93, 47.17], [-10.17, 1.96, 45.66], [-10.17, 6.05, 44.16], [-11.9, 0.93, 41.07], [-10.17, 1.96, 39.57], [-10.17, 6.05, 38.07], [-11.9, 0.98, 35.1], [-10.16, 2.01, 33.61], [-10.15, 6.08, 32.12], [-10.17, 3.97, 53.21], [-8.45, 5.0, 51.71], [-8.44, 2.97, 50.21], [-10.17, 3.99, 47.17], [-8.44, 5.02, 45.66], [-8.44, 2.99, 44.16], [-10.17, 3.99, 41.07], [-8.44, 5.02, 39.57], [-8.44, 2.99, 38.07], [-10.17, 4.03, 35.11], [-8.43, 5.05, 33.62], [-8.44, 3.03, 32.11], [-13.63, 3.97, 53.21], [-11.9, 5.0, 51.71], [-11.9, 2.97, 50.21], [-13.63, 3.99, 47.17], [-11.9, 5.02, 45.66], [-11.9, 2.99, 44.16], [-13.63, 3.99, 41.07], [-11.9, 5.02, 39.57], [-11.9, 2.99, 38.07], [-13.63, 4.05, 35.1], [-11.89, 5.06, 33.6], [-11.89, 3.04, 32.11]], "largest_force_eV_per_A": 0.04}, "notes_on_the_results": {"warnings": ["In the slab of HfS₂, the elements' potentials have shifted from the bulk's by amounts that differ by 0.38 eV, and their mean places its edges."]}, "run_times": ["structure search with the learned potential PET-MAD and D3 (208 atoms): 181 s on 16 vCPUs (AMD EPYC).", "r²SCAN+rVV10 potentials and edges of a bulk crystal in our DFT code, 2 runs (2 to 3 atoms): 5 to 6 s each on 16 vCPUs (AMD EPYC, Intel Xeon).", "HSE06 band edges of a bulk crystal in our DFT code, 2 runs (2 to 3 atoms): 8 to 11 s each on 16 vCPUs (AMD EPYC, Intel Xeon).", "r²SCAN+rVV10 relaxation of a slab in our DFT code (208 atoms): 778 s on 60 vCPUs (Intel Xeon).", "r²SCAN+rVV10 single point of a slab in our DFT code (208 atoms): 339 s on 60 vCPUs (Intel Xeon).", "r²SCAN+rVV10 relaxation of a slab in our DFT code, 2 runs (88 to 120 atoms): 151 to 155 s each on 16 vCPUs (AMD EPYC).", "r²SCAN+rVV10 single point of a slab in our DFT code, 2 runs (88 to 120 atoms): 120 to 138 s each on 16 vCPUs (AMD EPYC)."]}